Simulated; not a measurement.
{"series": "Thermal ALD from Mo(PF3)6 and SiH4", "what_changes": "the film or its face", "about": "These values are gathered from the members' own records, and the series may have further members that aren't given here. A pair of members is compared in the methods that have both. The methods disagree on it if two put it in opposite orders, each by more than any stated margin, and it's otherwise too close to tell if one is within that margin. Signs are counted likewise. A percentage is null where the mean size is within the margin. Agreement between methods doesn't show that they're right.", "quantities": [{"quantity": "the width of the film's window of self-limited growth up to 400 °C, in K (25 for each temperature in it)", "methods_and_checks": ["Our own mean-field simulations of thermal ALD on one face of the film, every 25 °C from 50 to 650 °C, with rate constants from plane-wave DFT: rev-vdW-DF2's structures and vibrations, and each functional's single points. Doses are 10 Pa of the precursor for 2 s and 100 Pa of each co-reactant for 10 s. optB88-vdW is close kin to rev-vdW-DF2, and RPBE has no dispersion, which can give a molecule a false barrier to landing. The model has only the film's own surface and buries free carbon only where a quantity says so, so it can miss the decomposition that ends a real window. It assumes that by-products never return, so that an uphill cycle can run, that a dose of Si or B limits itself, and that just one layer of a compound film can react in a cycle, and mixes freely. It also assumes that H and a co-reactant's own species don't crowd the precursor's, though in DFT's layers they do. Many windows rest on that, so a note gives rev-vdW-DF2's value with shared crowding where it differs. Each cycle has its own list of steps, whose choice can change a carbon-bearing precursor's growth hundreds of times, and decide whether there is any. A full layer can jam, since a step's products need their whole size in it, which can give a false lack of growth. Growth can be very sensitive to those sizes: making one residue 7% smaller cut one cycle's a hundredfold, and giving fragments that differ only in H their own sizes, in place of one, moved some onsets by over 200 K, in several functionals alike. Growth counts as the film's where it's near its composition, the precursor doesn't go on depositing with its residues, and no one foreign solid stays favoured, with over one atom a nm² of its foreign elements on the face, through all the doses (in unlimited growth, the precursor's) of the last cycle, or of most of the last ones where they swing. One usually is after some dose, so a real film may be impure. Growth doesn't count as self-limited where a longer dose of the precursor, or of a co-reactant with Al or Zn, was found to raise the deposit steeply, to several layers. All four functionals put every checked deposition from a halide, a carbonyl or RuO4 too far uphill, by about half of its enthalpy's mean size, so a lack of growth, or etching, may be false even where they agree. This model missed our pass mark against published processes (70% of each outcome right, and temperatures within 50 K, better than guessing their median and 75% in order). So did an earlier version, whose cases guided its changes. It ran at its own doses, on flat faces, and is fitted to no case, but wasn't built blind to any. Growth counted, self-limited or not, at any temperature that the paper tried, unless one foreign solid stayed favoured. The figures are rev-vdW-DF2's. Its new cases are too few for a pass. Of 6 processes that grew the metal, it grew it in 3, but all of those are just old cases with one more dose. In 6 that grew an oxide or a nitride, it grew no metal, but nothing else either. For 7 precursors, its temperatures of decomposition were a mean 219 K from the published ones (42% of the absolute temperature; +162 K with its sign), or 120 K (23%; +40 K) if their carbon can become graphite, against 85 K for guessing their median. Many of the published ones are only upper bounds, and one is disputed. On the old cases, which are no test of the changes, it grew the metal in 19 of the 24 that did (RPBE in 4, and rev-vdW-DF2 in 2 if every adsorbate crowds every other), and wrongly in 3 of the 11 that didn't. It was off by 78 K (16%; +58 K) in 18 lowest reported temperatures of growth, against 47 K for guessing, and by 267 K (50%; +255 K) in 8 of decomposition, or 126 K (24%; +37 K) with graphite, against 86 K. Temperatures outside 50 to 650 °C count as those ends, and without graphite 9 of the 15 precursors didn't decompose below 650 °C. Most of the processes that grew the metal burn the ligands of Ru, Rh or Ir, and none confirms the model's growth from a chloride, or of a silicide or an aluminide. The model also missed our pass mark on published processes for Co, Cu, Ni, Pt, W and four nitrides, with no silicide or aluminide among them. They were listed beforehand, but the model was then changed after runs on closely related cycles, and a few weren't calculated. In rev-vdW-DF2 it grew the metal in 13 of 15 that did (7 if every adsorbate crowds every other, and 4 in RPBE), though two of those were only a Cu precursor's own decomposition. The count stayed at 13 until more of nitrogen's steps were added, which made it 14, but that came after these results had been seen, so the gain is no test. It grew the metal in just 2 of 12 more that had been set aside as poorer tests. It grew a conducting nitride in 2 of 10 that did, and only from 450 °C. Of 28 that gave an oxide, another nitride or nothing, it wrongly grew the conductor in 11 (4 with that crowding), and nothing in 14. With O₂ or O₃ as the only co-reactant, all 12 processes of Co, Cu, Ni and W really gave oxides, but it gave the metal in 7. It was off by a mean 122 K (23% of the absolute temperature; +89 K with its sign) in 11 lowest reported temperatures of growth, most of all on the nitrides, against 79 K for guessing their median. In 11 temperatures of decomposition, many only bounds and none on Cu or Ni, it was off by 264 K (51%; +264 K), or 135 K (26%; +84 K) with graphite, against 66 K. Those figures count as 650 °C the 2 that didn't grow below that, and the 7 that didn't decompose (1 with graphite)."], "members": [{"member": "Mo₃Si(110)", "rev-vdW-DF2": 0.0, "r²SCAN+rVV10": 0.0, "optB88-vdW": 0.0, "RPBE": 0.0}, {"member": "hexagonal MoSi₂(10-11)", "rev-vdW-DF2": 0.0, "r²SCAN+rVV10": 0.0, "optB88-vdW": 0.0, "RPBE": 0.0}, {"member": "tetragonal MoSi₂(110)", "rev-vdW-DF2": 0.0, "r²SCAN+rVV10": 0.0, "optB88-vdW": 0.0, "RPBE": 0.0}, {"member": "tetragonal MoSi₂(112)", "note": "Near or below the simulated amounts of Si*, DFT's layers rebuild the face or react, so their saturation is unsure, and a real face may go on reacting.", "rev-vdW-DF2": 0.0, "r²SCAN+rVV10": 0.0, "optB88-vdW": 0.0, "RPBE": 0.0}], "agreement": {"margin": 25.0, "all methods but RPBE": {"on_each_member's_sign": {"agree": 0, "disagree": 0, "too_close_to_tell": 4}, "on_each_pair's_order": {"agree": 0, "disagree": 0, "too_close_to_tell": 6}}, "all methods": {"on_each_member's_sign": {"agree": 0, "disagree": 0, "too_close_to_tell": 4}, "on_each_pair's_order": {"agree": 0, "disagree": 0, "too_close_to_tell": 6}}, "r²SCAN+rVV10 against rev-vdW-DF2": {"on_each_member's_sign": {"agree": 0, "disagree": 0, "too_close_to_tell": 4}, "on_each_pair's_order": {"agree": 0, "disagree": 0, "too_close_to_tell": 6}, "mean_difference": 0.0, "mean_absolute_difference_as_percent_of_the_mean_size": null, "mean_absolute_difference_in_changes_between_members_as_percent_of_their_mean_size": null}, "optB88-vdW against rev-vdW-DF2": {"on_each_member's_sign": {"agree": 0, "disagree": 0, "too_close_to_tell": 4}, "on_each_pair's_order": {"agree": 0, "disagree": 0, "too_close_to_tell": 6}, "mean_difference": 0.0, "mean_absolute_difference_as_percent_of_the_mean_size": null, "mean_absolute_difference_in_changes_between_members_as_percent_of_their_mean_size": null}, "RPBE against rev-vdW-DF2": {"on_each_member's_sign": {"agree": 0, "disagree": 0, "too_close_to_tell": 4}, "on_each_pair's_order": {"agree": 0, "disagree": 0, "too_close_to_tell": 6}, "mean_difference": 0.0, "mean_absolute_difference_as_percent_of_the_mean_size": null, "mean_absolute_difference_in_changes_between_members_as_percent_of_their_mean_size": null}}}]}